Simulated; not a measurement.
{"series": "Adsorption of AlMe2Cl on the Cl-ended (100) faces of Si and Ge", "what_changes": "the share of Ge", "about": "These values are gathered from the members' own records, and the series may have further members that aren't given here. A pair of members is compared in the methods that have both. The methods disagree on it if two put it in opposite orders, each by more than any stated margin, and it's otherwise too close to tell if one is within that margin. Signs are counted likewise. A percentage is null where the mean size is within the margin. Agreement between methods doesn't show that they're right.", "quantities": [{"quantity": "adsorption energy, in eV", "methods_and_checks": ["Plane-wave PAW DFT, with one adsorbate in a periodic slab's cell. A learned potential proposed the poses, r²SCAN+rVV10 relaxed the best, and the other functionals took its lowest structure, which they relaxed again on metals and left as it was elsewhere, so another form may be lower in them. Each value is for the lowest structure found in which the adsorbate stays whole, counted from the clean slab and the free adsorbate, and is negative for binding. A member that reacted in every start, or in effect in its lowest structure, is missing. Reactions weren't searched for and no barrier was calculated, so a member with no remark on a lower product may be only metastable too. Members can also differ in their cell, as each one's coverage shows, and unlike surfaces in their slab's thickness and in how fully they're ended."], "members": [{"member": "Si(100)-(2×1), with one Cl on each dimer atom", "note": "0.8 per nm²; Al partly bonded to the surface's Cl at 2.84 Å; counted from the monomer, though its vapour can be largely dimers; the search also met a lower product of a reaction, at -1.24 eV in r²SCAN+rVV10; its class is unchecked against measurements", "r²SCAN+rVV10": -0.4, "rev-vdW-DF2": -0.36, "RPBE-D3": -0.31, "HSE06-D3": -0.46, "ωB97M-V": -0.44}, {"member": "Si₀.₅Ge₀.₅(100)-(2×1), with one Cl on each dimer atom", "note": "0.8 per nm²; Al bonded to the surface's Cl at 2.44 Å; counted from the monomer, though its vapour can be largely dimers; the search also met a lower product of a reaction, at -1.50 eV in r²SCAN+rVV10; its class is unchecked against measurements", "r²SCAN+rVV10": -0.52, "rev-vdW-DF2": -0.47, "RPBE-D3": -0.3, "HSE06-D3": -0.58, "ωB97M-V": -0.6}, {"member": "Ge(100)-(2×1), with one Cl on each dimer atom", "note": "0.8 per nm²; Al bonded to the surface's Cl at 2.50 Å, reaching below the outermost atoms; counted from the monomer, though its vapour can be largely dimers; the search also met a lower product of a reaction, at -1.65 eV in r²SCAN+rVV10; its class is unchecked against measurements", "r²SCAN+rVV10": -0.57, "rev-vdW-DF2": -0.48, "RPBE-D3": -0.24, "HSE06-D3": -0.69, "ωB97M-V": -0.71}], "agreement": {"margin": 0.05, "all methods": {"on_each_member's_sign": {"agree": 3, "disagree": 0}, "on_each_pair's_order": {"agree": 0, "disagree": 2, "too_close_to_tell": 1}}, "rev-vdW-DF2 against r²SCAN+rVV10": {"on_each_member's_sign": {"agree": 3, "disagree": 0}, "on_each_pair's_order": {"agree": 2, "disagree": 0, "too_close_to_tell": 1}, "mean_difference": 0.06, "mean_absolute_difference_as_percent_of_the_mean_size": 12.1, "mean_absolute_difference_in_changes_between_members_as_percent_of_their_mean_size": 29.4}, "RPBE-D3 against r²SCAN+rVV10": {"on_each_member's_sign": {"agree": 3, "disagree": 0}, "on_each_pair's_order": {"agree": 0, "disagree": 1, "too_close_to_tell": 2}, "mean_difference": 0.213, "mean_absolute_difference_as_percent_of_the_mean_size": 43.0, "mean_absolute_difference_in_changes_between_members_as_percent_of_their_mean_size": 141.2}, "HSE06-D3 against r²SCAN+rVV10": {"on_each_member's_sign": {"agree": 3, "disagree": 0}, "on_each_pair's_order": {"agree": 2, "disagree": 0, "too_close_to_tell": 1}, "mean_difference": -0.08, "mean_absolute_difference_as_percent_of_the_mean_size": 16.1, "mean_absolute_difference_in_changes_between_members_as_percent_of_their_mean_size": 35.3}, "ωB97M-V against r²SCAN+rVV10": {"on_each_member's_sign": {"agree": 3, "disagree": 0}, "on_each_pair's_order": {"agree": 2, "disagree": 0, "too_close_to_tell": 1}, "mean_difference": -0.0867, "mean_absolute_difference_as_percent_of_the_mean_size": 17.4, "mean_absolute_difference_in_changes_between_members_as_percent_of_their_mean_size": 58.8}}}]}